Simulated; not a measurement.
{"material": "amorphous Sr₃₉Al₃₃Sc₁₉Si₉ oxide", "family": "silicate, aluminate and oxynitride glasses", "design": {"Al": 33, "Mg": 0, "Sr": 39, "La": 0, "Y": 0, "Sc": 19, "Ta": 0, "Ti": 0, "nitrogen": 0}, "nominal_atomic_percent": {"Sr": 16.6, "Al": 14.04, "Sc": 8.09, "Si": 3.83, "O": 57.45}, "method": "One small cell of this glass, which a learned potential quenched from the melt. r²SCAN in the DFT code relaxed the atoms without spin, in a cell whose volume the potential had set, and HSE06 was run on the result. A gap lies between a cell's highest filled and lowest empty levels at Γ, so tail and defect states count. The formation energy is from the elements' crystals and O₂ and N₂ molecules, with no correction. The quench is many orders of magnitude faster than any real melt's, and the glass has no hydrogen or pores, so a deposited film may be denser or lighter. This composition may crystallise or unmix when it is really melted.", "check_against_measurements": "None of these values has been checked against measurements.", "atoms_in_the_cell": {"Al": 12, "O": 47, "Sc": 6, "Si": 3, "Sr": 14}, "shows_crystalline_order": false, "formation_energy_ev_per_atom": -3.254, "r2scan_gap_ev": 3.869, "hse06_gap_ev": 4.846, "relaxation": {"converged": true, "steps": 7, "energy_change_ev": -0.106, "largest_force_left_ev_per_angstrom": 0.036}, "structure_from_the_learned_potential": {"cubic_cell_side_angstrom": 10.643, "positions_angstrom": {"Al": [[4.246, 2.104, 1.645], [8.162, 4.634, 0.943], [1.226, 3.204, 4.207], [1.935, 2.46, 7.159], [4.214, 4.037, 4.011], [9.752, 2.847, 6.29], [7.996, 5.375, 7.098], [6.237, 2.401, 10.0], [8.129, 10.493, 9.426], [9.815, 6.271, 9.359], [9.327, 5.262, 4.226], [10.29, 6.684, 1.624]], "O": [[2.601, 3.999, 7.658], [8.951, 3.048, 1.638], [2.259, 8.521, 7.103], [2.486, 1.031, 7.953], [4.943, 5.299, 2.966], [10.226, 9.379, 4.966], [10.376, 3.961, 4.96], [7.848, 9.689, 0.362], [5.658, 0.728, 5.577], [6.302, 5.616, 7.479], [2.478, 4.366, 3.985], [7.851, 1.628, 9.688], [4.601, 7.788, 1.301], [9.943, 0.597, 1.645], [5.825, 10.1, 2.791], [3.985, 9.681, 9.864], [1.225, 6.086, 1.315], [0.352, 2.484, 0.047], [10.327, 6.679, 4.641], [8.755, 6.633, 8.017], [4.288, 5.667, 9.614], [0.187, 2.499, 7.679], [9.904, 10.331, 9.268], [3.242, 7.059, 5.163], [3.307, 0.604, 2.003], [9.972, 8.222, 2.569], [9.283, 4.707, 10.127], [1.319, 9.307, 0.768], [1.589, 2.044, 5.461], [3.101, 9.704, 4.769], [7.112, 9.818, 8.212], [8.812, 1.517, 5.763], [6.652, 3.642, 0.524], [9.652, 7.357, 0.11], [4.775, 4.244, 5.671], [7.041, 6.067, 0.64], [7.998, 8.017, 4.357], [3.75, 3.547, 0.854], [5.387, 1.293, 0.488], [4.731, 2.433, 3.337], [0.82, 6.185, 8.828], [4.921, 8.586, 6.469], [5.505, 2.76, 8.459], [8.665, 3.765, 7.445], [0.747, 2.398, 2.739], [7.955, 5.185, 5.305], [9.111, 5.536, 2.432]], "Sc": [[9.474, 2.872, 9.222], [4.603, 4.484, 7.891], [4.556, 9.786, 1.085], [10.018, 9.407, 0.489], [5.186, 5.177, 0.841], [4.567, 0.374, 4.039]], "Si": [[9.618, 8.104, 4.204], [3.387, 8.509, 5.91], [10.329, 2.198, 1.528]], "Sr": [[1.434, 6.036, 6.483], [7.628, 9.993, 5.849], [4.735, 0.09, 7.823], [2.921, 6.708, 2.834], [1.895, 4.453, 10.229], [2.025, 0.629, 10.249], [5.769, 6.518, 5.189], [7.111, 7.973, 2.051], [6.447, 7.502, 9.1], [1.168, 10.42, 3.166], [2.549, 7.704, 9.859], [7.476, 1.036, 1.84], [0.569, 10.343, 7.021], [6.661, 2.799, 6.058]]}}, "structure_relaxed_by_dft": {"cubic_cell_side_angstrom": 10.643, "positions_angstrom": {"Al": [[4.268, 2.084, 1.664], [8.159, 4.648, 0.93], [1.225, 3.207, 4.179], [1.916, 2.447, 7.136], [4.217, 4.027, 4.013], [9.719, 2.825, 6.246], [7.99, 5.375, 7.09], [6.241, 2.399, 10.017], [8.075, 10.501, 9.437], [9.82, 6.294, 9.353], [9.335, 5.28, 4.217], [10.311, 6.707, 1.614]], "O": [[2.607, 3.978, 7.645], [8.96, 3.081, 1.662], [2.316, 8.515, 7.134], [2.451, 1.023, 7.946], [4.938, 5.288, 2.952], [10.261, 9.38, 4.978], [10.359, 3.94, 4.914], [7.766, 9.728, 0.387], [5.629, 0.719, 5.615], [6.294, 5.599, 7.471], [2.479, 4.362, 3.971], [7.859, 1.658, 9.647], [4.59, 7.816, 1.291], [9.922, 0.622, 1.642], [5.869, 10.092, 2.861], [3.959, 9.721, 9.89], [1.247, 6.126, 1.293], [0.314, 2.483, 0.017], [10.344, 6.682, 4.656], [8.736, 6.64, 8.021], [4.285, 5.647, 9.62], [0.159, 2.5, 7.637], [9.848, 10.298, 9.263], [3.264, 7.027, 5.19], [3.352, 0.564, 1.993], [10.021, 8.234, 2.584], [9.27, 4.713, 10.105], [1.278, 9.366, 0.718], [1.584, 2.03, 5.424], [3.115, 9.671, 4.78], [7.067, 9.826, 8.224], [8.761, 1.511, 5.712], [6.66, 3.643, 0.539], [9.642, 7.381, 0.11], [4.781, 4.236, 5.666], [7.019, 6.063, 0.632], [8.028, 8.023, 4.358], [3.761, 3.503, 0.836], [5.439, 1.28, 0.524], [4.752, 2.416, 3.35], [0.825, 6.192, 8.841], [4.957, 8.561, 6.45], [5.473, 2.757, 8.486], [8.653, 3.761, 7.417], [0.783, 2.411, 2.681], [7.963, 5.202, 5.295], [9.113, 5.572, 2.422]], "Sc": [[9.461, 2.893, 9.19], [4.589, 4.475, 7.899], [4.666, 9.808, 1.053], [10.0, 9.439, 0.465], [5.185, 5.157, 0.829], [4.577, 0.347, 4.068]], "Si": [[9.644, 8.112, 4.213], [3.413, 8.478, 5.917], [10.316, 2.211, 1.51]], "Sr": [[1.441, 6.021, 6.504], [7.582, 9.977, 5.852], [4.698, 0.057, 7.827], [2.915, 6.709, 2.861], [1.901, 4.453, 10.227], [2.096, 0.688, 10.286], [5.775, 6.492, 5.178], [7.113, 7.957, 2.055], [6.441, 7.474, 9.079], [1.175, 10.449, 3.181], [2.567, 7.739, 9.921], [7.476, 1.07, 1.953], [0.587, 10.284, 7.057], [6.628, 2.766, 6.087]]}}, "run_times": ["a learned potential's quench at 7 K/ps in LAMMPS, 4 melts to a run, 4 runs (397 to 400 atoms): 3,093 to 3,905 s each on 4 vCPUs (AMD EPYC).", "a learned potential's quench of 6 small cells in LAMMPS (80 atoms): 188 s on 4 vCPUs (AMD EPYC).", "r²SCAN relaxation, 6 runs (80 to 82 atoms): 29 to 87 s each on 16 vCPUs (AMD EPYC, Intel Xeon).", "r²SCAN single point, 6 runs (80 to 82 atoms): 7 to 13 s each on 16 vCPUs (Intel Xeon).", "HSE06 single point, 6 runs (80 to 82 atoms): 30 to 61 s each on 16 vCPUs (Intel Xeon)."]}